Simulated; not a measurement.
{"material": "Fdd2 Sr₃As₄(110) on Fm-3m SrO(100)", "family": "junctions of semiconductors and insulators", "design": {"substrate": "SrO", "film": "Sr3As4", "fit": 1}, "method": "One abrupt interface between two stoichiometric slabs in vacuum, at 0 K, with the film strained to the substrate. Each crystal was relaxed beforehand in r²SCAN+rVV10 in VASP. The learned potential PET-MAD ranked its faces and endings, and with D3 chose the arrangement, and but for a ferromagnet set the film's thinning and inner displacements and each slab's far face, which DFT holds as they are. r²SCAN+rVV10 in our DFT code (PAW, 480 eV, dipole correction) relaxed up to 6 Å on each side of the interface, and the same atoms of each slab alone, for up to three pairs of endings. The values are those of the pair with the highest work of separation less what its two cuts cost in the potential. Band edges are those of the unstrained bulk crystals in HSE06, plus any spin–orbit shift from r²SCAN in VASP, lined up by the atoms' potentials in each slab's middle, and followed to the interface along any field there.", "check_against_measurements": {"summary": "The valence offsets were compared with published measurements on 103 pairs, whatever face was measured, and the conduction offsets on 40, many of them derived from measured gaps. They were 0.91 and 0.93 eV off (root mean square). Half of the valence offsets were within 0.38 eV, but 19 missed by over 1 eV, and the worst by 3.9 eV. Sorted afterwards, those with a face that is said to be made neutral by a partly filled plane, or with a warning of a field, did no better than predicting no change, and those with a gap of over 6 eV were about 1.2 eV off. The work and the dipole are unchecked. About a fifth of the library was added after this comparison: most of its magnets, ordered alloys and semimetals, every crystal of over 24 atoms, and those with Pr, Nd or a noble gas.", "properties": {"valence offset": {"bar": "missed, with a mean error in a change of 0.92 eV, against a bar of 0.35 and 1.76 for predicting no change", "least_change_taken_as_resolved": "0.95 eV"}, "conduction offset": {"bar": "missed, with a mean error in a change of 0.70 eV, against a bar of 0.35 and 1.42 for predicting no change", "least_change_taken_as_resolved": "0.95 eV"}}}, "known_limit": "An outer plane is only partly filled on Sr₃As₄(110) (which keeps As of a plane of As₂). Such a face's bare levels may be far from a real surface's, and so may the line-up where the crystals hardly bond. The comparison with measurements didn't count these among its partly filled polar planes. Our DFT code often warns that a k-mesh, which is shifted off Γ, lacks the crystal's symmetry. For 107 bulk crystals with that warning, the HSE06 gaps were within 0.1 eV of VASP's. Its effect on the slabs is untested.", "warnings": ["Nothing tests whether the two crystals would react, or whether this interface could be grown. Other faces, endings or oxygen contents can give very different values."], "substrate": {"formula": "SrO", "space_group": "Fm-3m", "lattice_lengths_A": [5.149, 5.149, 5.149], "face": "(100)", "cells_in_the_ending": 1, "outer_planes_before_relaxing": "SrO, SrO at 2.6 Å", "hse06_gap_eV": 4.77, "spin_orbit_coupling_included": true, "bare_ionisation_energy_eV": 4.81, "bare_electron_affinity_eV": 0.04}, "film": {"formula": "Sr3As4", "space_group": "Fdd2", "lattice_lengths_A": [14.872, 17.891, 5.984], "face": "(110)", "cells_in_the_ending": 1, "outer_planes_before_relaxing": "As, Sr₂ at 0.9 Å, As₃ at 1.8 Å, Sr₂ at 2.8 Å", "hse06_gap_eV": 1.13, "spin_orbit_coupling_included": true, "bare_ionisation_energy_eV": 3.97, "bare_electron_affinity_eV": 2.84}, "fit": "2 cells of Sr₃As₄(110) on 10 of SrO(100), with [001] along [01-2], in 132.6 Å² and 252 atoms; the film is strained by −1.0% and −3.8% in the plane and +1.8% along its normal", "values": {"valence_offset_eV": 2.05, "conduction_offset_eV": -1.6, "work_of_separation_J_per_m2": 0.43, "shortest_distance_across_A": 2.29, "interface_dipole_eV": 1.21, "alignment": "straddling (type I), with the lower conduction edge in Sr₃As₄ and the higher valence edge in Sr₃As₄"}, "standard_errors": {}, "definitions": {"valence_offset_eV": "The film's valence edge less the substrate's.", "conduction_offset_eV": "The film's conduction edge less the substrate's.", "work_of_separation_J_per_m2": "The energy to part the interface into two relaxed slabs, with the film still strained.", "shortest_distance_across_A": "The shortest distance between an atom of the substrate and one of the film.", "interface_dipole_eV": "How far joining raises the film's levels against the substrate's, from where a common vacuum level puts them."}, "search": ["the learned potential PET-MAD, with D3's dispersion, relaxed 32 placings, and has a work of separation of 0.48 J/m² for this one", "SrO ends, before relaxing and in one cell of its face, in SrO, SrO at 2.6 Å", "Sr₃As₄ ends, before relaxing and in one cell of its face, in As, Sr₂ at 0.9 Å, As₃ at 1.8 Å, Sr₂ at 2.8 Å"], "other_endings": [], "bonding": "shortest distance across 2.29 Å (As–O, the film's atom first); contacts within 1.17 times their covalent radii and 0.7 Å of both atoms' shortest: Sr–O 2.3 per nm² at 2.49–2.61 Å, As–Sr 2.3 per nm² at 3.03–3.60 Å, Sr–Sr 0.8 per nm² at 3.75 Å", "structure": {"cell_A": [[3.641, 10.922, 0.0], [-10.922, 3.641, 0.0], [0.0, 0.0, 53.76]], "symbols": "Sr O Sr O Sr O Sr O Sr O Sr O Sr O Sr O Sr O Sr O Sr O Sr O Sr O Sr O Sr O Sr O Sr O Sr O Sr O Sr O Sr O Sr O Sr O Sr O Sr O Sr O Sr O Sr O Sr O Sr O Sr O Sr O Sr O Sr O Sr O Sr O Sr O Sr O Sr O Sr O Sr O Sr O Sr O Sr O Sr O Sr O Sr O Sr O Sr O Sr O Sr O Sr O Sr O Sr O Sr O Sr O Sr O Sr O Sr O Sr O Sr O Sr O Sr O Sr O Sr O Sr O Sr O Sr O Sr O Sr O As Sr Sr As As As Sr Sr As As As Sr Sr As As Sr Sr As As As Sr Sr As As As Sr Sr As As Sr Sr As As As Sr Sr As As As Sr Sr As As Sr Sr As As As Sr Sr As As As Sr Sr As As Sr Sr As As As Sr Sr As As As Sr Sr As As Sr Sr As As As Sr Sr As As As Sr Sr As As Sr Sr As As As Sr Sr As As As Sr Sr As As Sr Sr As As As Sr Sr As As As Sr Sr As", "substrate_atoms": 140, "positions_from_the_learned_potential_A": [[-7.28, 3.64, 6.6], [-5.46, 5.46, 6.67], [-5.46, 5.46, 9.15], [-7.28, 3.64, 9.15], [-7.28, 3.64, 11.73], [-5.46, 5.46, 11.73], [-5.46, 5.46, 14.31], [-7.28, 3.64, 14.31], [-7.28, 3.64, 16.88], [-5.46, 5.46, 16.88], [-5.42, 5.46, 19.5], [-7.27, 3.64, 19.45], [-7.32, 3.67, 21.95], [-5.44, 5.47, 21.98], [-7.28, 7.28, 6.6], [-5.46, 9.1, 6.67], [-5.46, 9.1, 9.15], [-7.28, 7.28, 9.15], [-7.28, 7.28, 11.73], [-5.46, 9.1, 11.73], [-5.46, 9.1, 14.31], [-7.28, 7.28, 14.31], [-7.28, 7.28, 16.88], [-5.46, 9.1, 16.88], [-5.46, 9.09, 19.48], [-7.23, 7.31, 19.46], [-7.3, 7.21, 22.01], [-5.44, 9.12, 22.38], [-7.28, 10.92, 6.6], [-5.46, 12.74, 6.67], [-5.46, 12.74, 9.15], [-7.28, 10.92, 9.15], [-7.28, 10.92, 11.73], [-5.46, 12.74, 11.73], [-5.46, 12.74, 14.31], [-7.28, 10.92, 14.31], [-7.28, 10.92, 16.88], [-5.46, 12.74, 16.88], [-5.44, 12.73, 19.42], [-7.25, 10.91, 19.46], [-7.28, 11.02, 22.0], [-5.4, 12.7, 21.89], [-3.64, 3.64, 6.6], [-1.82, 5.46, 6.67], [-1.82, 5.46, 9.15], [-3.64, 3.64, 9.15], [-3.64, 3.64, 11.73], [-1.82, 5.46, 11.73], [-1.82, 5.46, 14.31], [-3.64, 3.64, 14.31], [-3.64, 3.64, 16.88], [-1.82, 5.46, 16.88], [-1.81, 5.45, 19.55], [-3.6, 3.65, 19.56], [-3.72, 3.63, 22.32], [-1.7, 5.53, 22.4], [-3.64, 7.28, 6.6], [-1.82, 9.1, 6.67], [-1.82, 9.1, 9.15], [-3.64, 7.28, 9.15], [-3.64, 7.28, 11.73], [-1.82, 9.1, 11.73], [-1.82, 9.1, 14.31], [-3.64, 7.28, 14.31], [-3.64, 7.28, 16.88], [-1.82, 9.1, 16.88], [-1.85, 9.08, 19.42], [-3.64, 7.27, 19.53], [-3.57, 7.3, 22.16], [-1.86, 9.09, 21.82], [-3.64, 10.92, 6.6], [-1.82, 12.74, 6.67], [-5.46, 1.82, 9.15], [-3.64, 10.92, 9.15], [-3.64, 10.92, 11.73], [-5.46, 1.82, 11.73], [-5.46, 1.82, 14.31], [-3.64, 10.92, 14.31], [-3.64, 10.92, 16.88], [-5.46, 1.82, 16.88], [-5.45, 1.85, 19.47], [-3.66, 10.9, 19.48], [-3.6, 10.94, 22.05], [-5.5, 1.84, 21.96], [3.64, 10.92, 6.6], [-9.1, 5.46, 6.67], [-9.1, 5.46, 9.15], [-0.0, 0.0, 9.15], [0.0, 0.0, 11.73], [-9.1, 5.46, 11.73], [-9.1, 5.46, 14.31], [0.0, 0.0, 14.31], [0.0, 0.0, 16.88], [-9.1, 5.46, 16.88], [-9.11, 5.49, 19.39], [-0.01, 0.02, 19.41], [-7.23, 14.48, 21.92], [-9.07, 5.51, 21.76], [-0.0, 3.64, 6.6], [-9.1, 9.1, 6.67], [1.82, 5.46, 9.15], [-0.0, 3.64, 9.15], [-0.0, 3.64, 11.73], [1.82, 5.46, 11.73], [1.82, 5.46, 14.31], [-0.0, 3.64, 14.31], [-0.0, 3.64, 16.88], [-9.1, 9.1, 16.88], [1.81, 5.46, 19.41], [-0.06, 3.64, 19.53], [0.06, 3.54, 22.16], [-9.07, 9.17, 21.76], [-0.0, 7.28, 6.6], [1.82, 9.1, 6.67], [1.82, 9.1, 9.15], [-0.0, 7.28, 9.15], [-0.0, 7.28, 11.73], [1.82, 9.1, 11.73], [1.82, 9.1, 14.31], [-0.0, 7.28, 14.31], [-0.0, 7.28, 16.88], [1.82, 9.1, 16.88], [1.82, 9.11, 19.41], [-0.01, 7.28, 19.46], [0.08, 7.41, 22.03], [1.84, 9.17, 21.85], [-0.0, 10.92, 6.6], [-1.82, 1.82, 6.67], [-1.82, 1.82, 9.15], [-0.0, 10.92, 9.15], [-0.0, 10.92, 11.73], [-1.82, 1.82, 11.73], [-1.82, 1.82, 14.31], [-0.0, 10.92, 14.31], [-0.0, 10.92, 16.88], [-1.82, 1.82, 16.88], [-1.84, 1.83, 19.53], [-0.01, 10.94, 19.46], [-0.12, 10.84, 21.95], [-1.95, 1.7, 22.27], [0.1, 10.2, 47.16], [0.39, 2.68, 46.33], [-2.54, 11.25, 46.16], [-7.34, 6.7, 45.6], [-6.93, 14.16, 45.44], [-2.6, 3.34, 45.38], [-7.81, 3.79, 44.22], [1.0, 11.38, 44.41], [-1.0, 2.94, 43.4], [-1.98, 12.64, 43.52], [-6.06, 6.18, 43.43], [-7.11, 12.79, 42.51], [-3.85, 4.1, 42.42], [0.95, 10.08, 41.6], [-9.07, 4.32, 41.41], [-3.33, 13.04, 40.58], [-1.01, 1.65, 40.49], [-3.98, 2.46, 39.61], [-5.22, 4.56, 39.57], [-6.31, 13.85, 39.57], [-2.32, 4.97, 38.59], [-8.25, 5.43, 38.59], [-4.72, 13.32, 37.61], [-0.25, 2.87, 37.61], [-2.52, 1.95, 37.57], [-5.37, 3.11, 36.69], [3.31, 10.8, 36.61], [-8.24, 4.04, 35.78], [-1.88, 11.03, 35.59], [-1.6, 3.36, 34.76], [-4.74, 12.0, 34.67], [-9.53, 7.34, 33.79], [1.97, 11.27, 33.74], [-4.58, 4.17, 33.75], [-9.69, 4.4, 32.77], [-1.05, 12.13, 32.77], [-2.99, 3.64, 31.79], [-3.98, 13.21, 31.79], [-8.07, 6.84, 31.75], [1.82, 9.81, 30.87], [-5.88, 4.76, 30.79], [-1.04, 10.75, 29.95], [-0.19, 1.31, 29.85], [-5.43, 13.65, 29.01], [-2.98, 2.33, 28.89], [-5.91, 3.03, 28.08], [-7.2, 5.14, 27.87], [2.46, 10.86, 27.99], [-4.29, 5.64, 27.15], [0.69, 2.4, 27.15], [-6.99, 13.93, 26.08], [-2.35, 3.55, 26.05], [-4.63, 2.72, 25.85], [-7.67, 3.08, 25.58], [-2.03, 0.9, 24.67], [-9.85, 4.75, 24.48], [-1.72, 4.74, 47.16], [2.21, 8.14, 46.33], [-4.36, 5.79, 46.16], [-5.52, 12.16, 45.6], [-8.75, 8.7, 45.44], [-0.78, 8.8, 45.38], [-5.99, 9.25, 44.22], [-0.82, 5.92, 44.41], [0.82, 8.4, 43.4], [-3.8, 7.17, 43.52], [-4.24, 11.64, 43.43], [-8.93, 7.33, 42.51], [-2.03, 9.57, 42.42], [-0.87, 4.62, 41.6], [-7.25, 9.78, 41.41], [-5.15, 7.58, 40.58], [0.81, 7.12, 40.49], [-2.16, 7.92, 39.61], [-3.4, 10.03, 39.57], [-8.13, 8.39, 39.57], [-0.5, 10.43, 38.59], [-6.43, 10.89, 38.59], [-6.54, 7.86, 37.61], [1.57, 8.33, 37.61], [-0.7, 7.42, 37.57], [-3.55, 8.57, 36.69], [1.49, 5.34, 36.61], [-6.42, 9.5, 35.78], [-3.7, 5.56, 35.59], [0.22, 8.82, 34.76], [-6.56, 6.54, 34.67], [-7.71, 12.8, 33.79], [0.15, 5.81, 33.74], [-2.76, 9.63, 33.75], [-7.87, 9.86, 32.77], [-2.88, 6.67, 32.77], [-1.17, 9.1, 31.79], [-5.8, 7.75, 31.79], [-6.25, 12.3, 31.75], [0.0, 4.35, 30.87], [-4.06, 10.22, 30.79], [-2.86, 5.29, 29.95], [1.68, 6.89, 29.79], [-7.13, 8.34, 28.95], [-1.21, 7.79, 28.78], [-4.18, 8.71, 27.68], [-5.28, 10.95, 27.31], [0.68, 5.43, 28.05], [-2.14, 10.97, 27.07], [2.29, 7.81, 26.78], [-8.63, 8.39, 26.36], [-0.48, 8.91, 25.53], [-2.87, 8.21, 25.57], [-5.87, 9.1, 24.84], [-0.92, 5.83, 24.87], [-8.92, 9.15, 23.94]], "relaxed_positions_A": [[-7.28, 3.64, 6.6], [-5.46, 5.46, 6.67], [-5.46, 5.46, 9.15], [-7.28, 3.64, 9.15], [-7.28, 3.64, 11.73], [-5.46, 5.46, 11.73], [-5.46, 5.46, 14.31], [-7.28, 3.64, 14.31], [-7.28, 3.64, 16.88], [-5.46, 5.46, 16.88], [-5.42, 5.46, 19.49], [-7.27, 3.65, 19.45], [-7.33, 3.69, 21.94], [-5.44, 5.49, 21.97], [-7.28, 7.28, 6.6], [-5.46, 9.1, 6.67], [-5.46, 9.1, 9.15], [-7.28, 7.28, 9.15], [-7.28, 7.28, 11.73], [-5.46, 9.1, 11.73], [-5.46, 9.1, 14.31], [-7.28, 7.28, 14.31], [-7.28, 7.28, 16.88], [-5.46, 9.1, 16.88], [-5.46, 9.1, 19.47], [-7.23, 7.31, 19.45], [-7.31, 7.25, 21.99], [-5.44, 9.13, 22.38], [-7.28, 10.92, 6.6], [-5.46, 12.74, 6.67], [-5.46, 12.74, 9.15], [-7.28, 10.92, 9.15], [-7.28, 10.92, 11.73], [-5.46, 12.74, 11.73], [-5.46, 12.74, 14.31], [-7.28, 10.92, 14.31], [-7.28, 10.92, 16.88], [-5.46, 12.74, 16.88], [-5.44, 12.74, 19.41], [-7.25, 10.92, 19.44], [-7.29, 11.01, 21.99], [-5.4, 12.71, 21.88], [-3.64, 3.64, 6.6], [-1.82, 5.46, 6.67], [-1.82, 5.46, 9.15], [-3.64, 3.64, 9.15], [-3.64, 3.64, 11.73], [-1.82, 5.46, 11.73], [-1.82, 5.46, 14.31], [-3.64, 3.64, 14.31], [-3.64, 3.64, 16.88], [-1.82, 5.46, 16.88], [-1.8, 5.46, 19.54], [-3.6, 3.65, 19.57], [-3.71, 3.63, 22.27], [-1.69, 5.53, 22.41], [-3.64, 7.28, 6.6], [-1.82, 9.1, 6.67], [-1.82, 9.1, 9.15], [-3.64, 7.28, 9.15], [-3.64, 7.28, 11.73], [-1.82, 9.1, 11.73], [-1.82, 9.1, 14.31], [-3.64, 7.28, 14.31], [-3.64, 7.28, 16.88], [-1.82, 9.1, 16.88], [-1.84, 9.08, 19.41], [-3.64, 7.27, 19.53], [-3.58, 7.31, 22.14], [-1.86, 9.09, 21.81], [-3.64, 10.92, 6.6], [-1.82, 12.74, 6.67], [-5.46, 1.82, 9.15], [-3.64, 10.92, 9.15], [-3.64, 10.92, 11.73], [-5.46, 1.82, 11.73], [-5.46, 1.82, 14.31], [-3.64, 10.92, 14.31], [-3.64, 10.92, 16.88], [-5.46, 1.82, 16.88], [-5.45, 1.85, 19.47], [-3.66, 10.91, 19.48], [-3.61, 10.94, 22.02], [-5.5, 1.85, 21.95], [3.64, 10.92, 6.6], [-9.1, 5.46, 6.67], [-9.1, 5.46, 9.15], [-0.0, 0.0, 9.15], [0.0, 0.0, 11.73], [-9.1, 5.46, 11.73], [-9.1, 5.46, 14.31], [0.0, 0.0, 14.31], [0.0, 0.0, 16.88], [-9.1, 5.46, 16.88], [-9.11, 5.49, 19.39], [-0.01, 0.02, 19.42], [-7.23, 14.5, 21.92], [-9.06, 5.52, 21.75], [-0.0, 3.64, 6.6], [-9.1, 9.1, 6.67], [1.82, 5.46, 9.15], [-0.0, 3.64, 9.15], [0.0, 3.64, 11.73], [1.82, 5.46, 11.73], [1.82, 5.46, 14.31], [0.0, 3.64, 14.31], [0.0, 3.64, 16.88], [-9.1, 9.1, 16.88], [1.81, 5.46, 19.4], [-0.06, 3.64, 19.52], [0.09, 3.57, 22.16], [-9.05, 9.2, 21.71], [-0.0, 7.28, 6.6], [1.82, 9.1, 6.67], [1.82, 9.1, 9.15], [-0.0, 7.28, 9.15], [0.0, 7.28, 11.73], [1.82, 9.1, 11.73], [1.82, 9.1, 14.31], [0.0, 7.28, 14.31], [0.0, 7.28, 16.88], [1.82, 9.1, 16.88], [1.82, 9.11, 19.4], [-0.01, 7.28, 19.45], [0.09, 7.4, 22.03], [1.83, 9.19, 21.85], [-0.0, 10.92, 6.6], [-1.82, 1.82, 6.67], [-1.82, 1.82, 9.15], [-0.0, 10.92, 9.15], [0.0, 10.92, 11.73], [-1.82, 1.82, 11.73], [-1.82, 1.82, 14.31], [0.0, 10.92, 14.31], [0.0, 10.92, 16.88], [-1.82, 1.82, 16.88], [-1.84, 1.83, 19.52], [-0.01, 10.94, 19.46], [-0.12, 10.84, 21.93], [-1.95, 1.7, 22.28], [0.06, 10.17, 47.21], [0.35, 2.65, 46.38], [-2.57, 11.23, 46.21], [-7.38, 6.68, 45.65], [-6.97, 14.14, 45.49], [-2.64, 3.32, 45.43], [-7.85, 3.76, 44.27], [0.96, 11.36, 44.46], [-1.04, 2.91, 43.45], [-2.02, 12.61, 43.57], [-6.1, 6.15, 43.48], [-7.14, 12.77, 42.56], [-3.89, 4.08, 42.47], [0.92, 10.06, 41.64], [-9.11, 4.3, 41.46], [-3.37, 13.01, 40.63], [-1.05, 1.63, 40.54], [-4.02, 2.43, 39.66], [-5.26, 4.54, 39.61], [-6.35, 13.83, 39.62], [-2.36, 4.95, 38.64], [-8.29, 5.4, 38.64], [-4.76, 13.29, 37.66], [-0.29, 2.85, 37.66], [-2.56, 1.93, 37.61], [-5.41, 3.09, 36.74], [3.27, 10.77, 36.65], [-8.27, 4.02, 35.82], [-1.92, 11.0, 35.64], [-1.64, 3.33, 34.81], [-4.78, 11.97, 34.72], [-9.57, 7.32, 33.84], [1.93, 11.24, 33.79], [-4.62, 4.15, 33.8], [-9.73, 4.37, 32.82], [-1.09, 12.11, 32.82], [-3.03, 3.61, 31.84], [-4.02, 13.19, 31.84], [-8.1, 6.81, 31.79], [1.78, 9.79, 30.92], [-5.92, 4.73, 30.83], [-1.08, 10.72, 30.0], [-0.23, 1.28, 29.94], [-5.49, 13.63, 29.05], [-2.99, 2.3, 28.93], [-5.93, 2.99, 28.15], [-7.22, 5.08, 27.92], [2.44, 10.84, 28.03], [-4.33, 5.61, 27.14], [0.67, 2.35, 27.22], [-7.01, 13.88, 26.09], [-2.34, 3.53, 26.11], [-4.62, 2.72, 25.89], [-7.68, 3.03, 25.61], [-2.04, 0.89, 24.68], [-9.86, 4.72, 24.54], [-1.76, 4.71, 47.21], [2.17, 8.11, 46.38], [-4.39, 5.77, 46.21], [-5.56, 12.14, 45.65], [-8.79, 8.68, 45.49], [-0.82, 8.78, 45.43], [-6.03, 9.22, 44.27], [-0.86, 5.9, 44.46], [0.78, 8.38, 43.45], [-3.84, 7.15, 43.57], [-4.28, 11.61, 43.48], [-8.96, 7.31, 42.56], [-2.07, 9.54, 42.47], [-0.91, 4.6, 41.64], [-7.29, 9.76, 41.46], [-5.19, 7.55, 40.63], [0.77, 7.09, 40.54], [-2.2, 7.9, 39.66], [-3.44, 10.0, 39.61], [-8.17, 8.37, 39.62], [-0.54, 10.41, 38.64], [-6.47, 10.87, 38.64], [-6.58, 7.83, 37.66], [1.53, 8.31, 37.66], [-0.74, 7.39, 37.61], [-3.59, 8.55, 36.74], [1.45, 5.31, 36.65], [-6.45, 9.48, 35.82], [-3.74, 5.54, 35.64], [0.18, 8.79, 34.81], [-6.6, 6.51, 34.72], [-7.74, 12.78, 33.84], [0.11, 5.78, 33.79], [-2.8, 9.61, 33.8], [-7.91, 9.83, 32.82], [-2.91, 6.65, 32.82], [-1.21, 9.07, 31.84], [-5.84, 7.73, 31.84], [-6.28, 12.27, 31.79], [-0.04, 4.33, 30.92], [-4.1, 10.2, 30.83], [-2.9, 5.26, 30.0], [1.67, 6.85, 29.85], [-7.16, 8.29, 28.98], [-1.21, 7.75, 28.82], [-4.2, 8.69, 27.69], [-5.29, 10.93, 27.32], [0.68, 5.38, 28.09], [-2.16, 10.95, 27.09], [2.28, 7.75, 26.8], [-8.64, 8.31, 26.35], [-0.51, 8.88, 25.56], [-2.9, 8.21, 25.55], [-5.88, 9.11, 24.84], [-0.9, 5.82, 24.88], [-8.9, 9.17, 24.0]], "largest_force_eV_per_A": 0.032}, "run_times": ["structure search with the learned potential PET-MAD and D3 (252 atoms): 331 s on 16 vCPUs (AMD EPYC).", "r²SCAN+rVV10 potentials and edges of a bulk crystal in our DFT code, 2 runs (2 to 14 atoms): 6 to 22 s each on 16 vCPUs (AMD EPYC, Intel Xeon).", "HSE06 band edges of a bulk crystal in our DFT code, 2 runs (2 to 14 atoms): 6 to 25 s each on 16 vCPUs (AMD EPYC, Intel Xeon).", "r²SCAN+rVV10 relaxation of a slab in our DFT code, 3 runs (112 to 252 atoms): 104 to 1,305 s each on 16 vCPUs (AMD EPYC, Intel Xeon).", "r²SCAN+rVV10 single point of a slab in our DFT code, 3 runs (112 to 252 atoms): 29 to 548 s each on 16 vCPUs (AMD EPYC, Intel Xeon)."]}